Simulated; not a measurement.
{"formula": "Ag2GeP2", "space_group": "I-42d", "property": "plasma frequency and Fermi velocity", "method": {"name": "r²SCAN", "program": "The DFT code and BoltzTraP2 26.3.1", "known_error": "In our tests on 28 metals, its plasma frequencies missed the measured ones by 13% in the median and were mostly too high, most of all in the magnets Fe and FeSn, at 1.7 and 2.6 times the measured."}, "caution": "Some of these results are doubtful; see the notes after them.", "values": {"plasma_frequency_eV": null, "rms_fermi_velocity_1e5_m_per_s": null, "resistivity_times_mean_free_path_1e-16_ohm_m2": null}, "structure": {"cell": {"a": 6.686, "c": 8.605}, "sites": [["Ag", "8d", 0.4436, 0.25, 0.125], ["Ge", "4a", 0, 0, 0], ["P", "8d", 0.819, 0.25, 0.125]], "relaxed_in": "r²SCAN", "starting_structure": "a guess, made by putting other elements into another crystal's structure, and relaxing or resizing it with learned potentials"}, "ground_state": {"method": "r²SCAN", "program": "dft", "energy_above_hull_meV_per_atom": 36, "magnetic_order": "none"}, "notes_on_the_results": {"notes": ["BoltzTraP2 interpolated the bands from 4851 irreducible k-points. The sums over the Fermi surface are at 300 K, without spin–orbit coupling. The plasma frequency is Drude's, unscreened. All electrons are taken to have one mean free path λ, which isn't calculated. Correlations that make electrons heavier are left out. The figures below failed a check, so they are only a guide, and aren't given as values.", "The plasma frequency is 0.25 eV in the ab plane and 0.30 along c, with a root mean square of 0.27. The root-mean-square velocity is 3.17 × 10⁵ m/s. On their own k-mesh, these sums have 0.005 states per eV and atom at the Fermi level.", "The resistivity times λ is 2500 × 10⁻¹⁶ Ω m² in the ab plane and 2100 along c, with a harmonic mean of 2300. A product of over 999 isn't given as a value, since it is only rough, and the k-mesh's noise can make it far too low.", "With under 0.02 states per eV and atom at the Fermi level the sums are unsure, since the k-meshes may miss or misjudge such small pockets of carriers.", "The remaining notes are on the crystal's structure and ground state.", "The ground state's bands, in r²SCAN, touch or overlap only slightly, and that functional can close a real gap."]}, "run_times": {"this_property": ["r²SCAN single point with band energies (10 atoms, 6×6×6 k-mesh, bands at 46 k-points): 22 s on 4 vCPUs (AMD EPYC).", "r²SCAN single point with band energies, 14 runs (10 atoms, 6×6×6 k-mesh): from 12 s (bands at 320 k-points) to 78 s (bands at 1,212 k-points) on 16 vCPUs (AMD EPYC), summing to 8.8 min.", "BoltzTraP2, band interpolation and Boltzmann transport, 5 runs (10 atoms, 2 bands): from 3 s (114 irreducible k-points) to 30 s (1,800 irreducible k-points) on 4 vCPUs (AMD EPYC), summing to 47 s.", "BoltzTraP2, band interpolation and Boltzmann transport (10 atoms, 2 bands, 4,851 irreducible k-points): 1.9 min on 32 vCPUs (AMD EPYC).", "Together these used 3.4 vCPU-hours."]}}